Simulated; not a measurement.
{"formula": "Zr5InSb3", "space_group": "P6_3/mcm", "property": "orbital make-up of the electronic states", "method": {"name": "r²SCAN, with Löwdin's projections of the states", "program": "our DFT code", "known_error": "In our tests on 61 crystals, our DFT code and VASP agreed within 0.05 eV on a centre and 1 point on a share nine times in ten, but another choice of orbitals often changes a share by 10 to 60% of itself, and typically moves a centre by 0.1 eV, or by 0.3 for an early metal's d and 0.7 for a metal's p."}, "notes": ["Our DFT code projects the states on free atoms' orbitals, made orthogonal by Löwdin's method, and our own script averages over energy, so counts and shares are approximate.", "A shell's centre is the mean energy of the middle 80% of its filled states, over all its element's atoms, and its marks are the means around their 10% and 90% points. Its count includes its share of the bonds, so a formally empty shell has one too.", "Energies are from the Fermi level, and states are counted down to −17 eV. A shell may have gaps between its marks, so its centre is a mean and needn't be a level. Weight in a distant band can pull a mark far out, and the centre too.", "Densities of states are of both spins, and are converged to about 5%, except beside narrow peaks and in dips. Those at the Fermi level are averaged over about 0.1 eV, so beside a steep edge they take in its tail.", "The rest of the states lies in shells that aren't named, such as most elements' outer s, or in no orbital, as between the atoms. Most metals' empty p shells aren't projected on, so their neighbours' counts and shares take in part of that weight.", "These states are calculated without spin–orbit coupling, which would split In 5p and Sb 5p."], "values": {"filled_shells": {"Zr 4d": {"electrons_per_atom": 3.3, "centre_eV": -2.16, "lower_mark_eV": -5.9, "upper_mark_eV": -0.5}, "In 5s": {"electrons_per_atom": 1.1, "centre_eV": -6.39, "lower_mark_eV": -8.1, "upper_mark_eV": -3.5}, "In 5p": {"electrons_per_atom": 2.2, "centre_eV": -3.05, "lower_mark_eV": null, "upper_mark_eV": -0.7}, "Sb 5s": {"electrons_per_atom": 1.5, "centre_eV": -10.41, "lower_mark_eV": -11.2, "upper_mark_eV": -8.0}, "Sb 5p": {"electrons_per_atom": 3.5, "centre_eV": -3.83, "lower_mark_eV": -5.5, "upper_mark_eV": -2.2}}, "states_at_the_fermi_level_per_eV_per_atom": 0.39, "mean_states_per_eV_per_atom_in_ranges_from_the_fermi_level": {"−1.5 to 0 eV": 0.69, "−0.3 to 0 eV": 0.4, "0 to 0.3 eV": 0.53, "0 to 1.5 eV": 0.71}, "shares_at_the_fermi_level_percent": {"Zr 4d": 80, "Sb 5p": 8, "In 5p": 4, "Sb 5s": 1, "the rest": 7}, "states_at_the_fermi_level_per_eV_per_atom_of_its_element": {"Zr 4d": 0.57, "In 5s": 0.015, "In 5p": 0.13, "Sb 5s": 0.01, "Sb 5p": 0.091}}, "structure": {"cell": {"a": 8.791, "c": 5.906}, "sites": [["Zr", "4d", "1/3", "2/3", 0], ["Zr", "6g", 0.2822, 0, 0.25], ["In", "2b", 0, 0, 0], ["Sb", "6g", 0.6156, 0, 0.25]], "relaxed_in": "r²SCAN", "starting_structure": "a guess, made by putting other elements into another crystal's structure, and relaxing or resizing it with learned potentials"}, "ground_state": {"method": "r²SCAN", "program": "our DFT code", "energy_above_hull_meV_per_atom": 6, "magnetic_order": "none"}, "notes_on_the_results": {"notes": ["Part of In 5p lies far down, among the s bands, which pull its lower mark down to −7.9 eV, so that isn't given as a value.", "Within 1.5 eV of the Fermi level the density of states, per eV and atom and averaged over about 0.1 eV, is highest (1.10) at −1.25 eV. It stays above half of that from −1.78 to −0.68 eV, which reaches beyond those 1.5 eV. Within 1.5 eV of the Fermi level it is lowest (0.39) at −0.05 eV."]}, "run_times": {"this_property": ["Our DFT code, r²SCAN single point with density of states (18 atoms, 150 k-points, 891-point k-mesh for the density of states): 32 s on 16 vCPUs (AMD EPYC)."]}}